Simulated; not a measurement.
{"formula": "Rb2Li3AlO4", "space_group": "Ibam", "property": "elastic stiffness", "method": {"name": "r²SCAN, from the stresses under strains of about 1% with the atoms relaxed, at 0 K", "program": "dft", "known_error": "In our tests of r²SCAN on semiconductors and insulators without moments, the bulk modulus was typically 6% from the measured one (167 crystals), and the shear modulus 4%, mostly too high (57)."}, "notes": ["The constants are the independent ones, in Voigt's notation, with x along a and y in the plane of a and b.", "The first three moduli are a polycrystal's, as Hill's means of Reuss's and Voigt's bounds, and they give the sound speeds and the Debye temperature. The hydrostatic bulk modulus is a single crystal's, in the limit of zero pressure. The minimum conductivity is Cahill's estimate of what vibrations alone would carry in the same solid fully disordered, at high temperature, and isn't the crystal's.", "An elastically stable crystal can still have unstable vibrations.", "The remaining notes are on the crystal's structure and ground state.", "The gap in r²SCAN is typically 20 to 30% too narrow, by our tests."], "caution": "Some of these results are doubtful; see the notes after them.", "values": {"bulk_modulus_GPa": 53.6, "shear_modulus_GPa": 29.9, "young_modulus_GPa": 75.5, "poisson_ratio": 0.26, "elastically_stable": true, "elastic_constants_GPa": {"C11": 145, "C12": 19.5, "C13": 19.2, "C22": 138, "C23": 21.1, "C33": 89.5, "C44": 12.4, "C55": 12.6, "C66": 55.1}, "density_g_per_cm3": 3.55, "hydrostatic_bulk_modulus_GPa": 52.4, "bulk_modulus_bounds_GPa": [52.4, 54.7], "shear_modulus_bounds_GPa": [22.8, 36.9], "universal_anisotropy_index": 3.1, "bulk_over_shear_modulus": 1.79, "young_moduli_along_x_y_z_GPa": [139, 132, 84.4], "linear_compressibilities_along_x_y_z_per_TPa": [5.04, 5.16, 8.88], "longitudinal_sound_speed_km_per_s": 5.13, "transverse_sound_speed_km_per_s": 2.9, "mean_sound_speed_km_per_s": 3.22, "debye_temperature_K": 406, "minimum_lattice_thermal_conductivity_W_per_m_K": 1.1}, "structure": {"cell": {"a": 4.848, "b": 9.602, "c": 11.352}, "sites": [["Rb", "8j", 0.2311, 0.1298, 0], ["Li", "4a", 0, 0, 0.25], ["Li", "8g", 0, 0.239, 0.25], ["Al", "4b", 0.5, 0, 0.25], ["O", "16k", 0.225, 0.3857, 0.1726]], "relaxed_in": "r²SCAN", "starting_structure": "a guess, made by putting other elements into another crystal's structure, and relaxing or resizing it with learned potentials"}, "ground_state": {"method": "r²SCAN", "program": "dft", "energy_above_hull_meV_per_atom": 0, "magnetic_order": "none"}, "notes_on_the_results": {"notes": ["The crystal is so anisotropic that its polycrystal's shear modulus, and what follows from that, is only a rough guide."]}, "run_times": {"this_property": ["r²SCAN relaxation in a fixed cell for the elastic constants, 6 runs (20 atoms, 81 k-points, 5 steps): 14 to 26 s each on 16 vCPUs (Intel Xeon), summing to 2.0 min."]}}